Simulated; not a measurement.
{"property": "binding of a point defect to a dislocation", "host": "Ta", "host_structure": "bcc", "dislocation": "1/2⟨111⟩ screw dislocation", "burgers_vector": "1/2⟨111⟩, 2.84 Å long", "line": "⟨111⟩", "defect": "Zn in place of Ta", "series": ["Substitutes for Ta, and its vacancy, at the 1/2⟨111⟩ screw dislocation in Ta, by defect", "Zn in place of Ta at the dislocations of Ta, by dislocation", "Substitutional Zn at the 1/2⟨111⟩ screw dislocation in bcc elements, by host"], "definition": "The defect's energy in the perfect crystal less that at its best place found at the core, each over the same cell without it, so that a positive value means attraction. The defect is defined by the atoms added and removed, and may take any shape.", "cell": "A periodic cell of 405 atoms, 8.5 Å long along the line, has two straight dislocations of opposite sign. Each lies 20 Å from the nearest other, and the cell was strained to cancel its mean normal stresses across the line, which leaves shear stresses of up to 0.2 GPa. One dislocation takes the defect.", "method": "Plane-wave PAW DFT in our DFT code, at 0 K, with no vibrations or spin–orbit coupling. Every run has a cutoff of 330 eV (the middle of its fade, and below the program's default for many elements), with our DFT code's larger frozen core for Ta, and Gaussian smearing of 0.25 eV. PBEsol relaxed the structures, at its own lattice. The values in r²SCAN and RPBE are single points on those, scaled to each one's own volume. Each supercell's energy follows our DFT code's search for lower electronic states, magnetic ones included. The reference is a perfect supercell of 216 atoms with the same length along the line. Forces are under 0.02 eV/Å, with the atoms over 11 Å across the line from the defect held, on a 1×1×2 k-mesh that is shifted by a quarter step. Half-shifted meshes of 2×2×7 and 3×3×7 in the two cells, run from the same moments with no new search, change PBEsol's binding by -0.02 eV, which is added to each method's value. They also decide between places within 0.08 eV.", "search": "At the core the learned potential PET-MAD made 29 relaxations, from unlike sites and from random leaps. DFT relaxed 4 structures: the lowest of those and some sites picked for their strain or bonding. The perfect crystal was searched likewise, with 1 in DFT.", "known_errors": "This kind of calculation narrowly missed its check against measurements. r²SCAN gave 9 of 13 bindings within a factor of 1.5 (median error 18%), while H in Al, N in Fe, O in Ta and Ag in Al were 36 to 70% too weak. Differences between like cases had 13 of 16 signs right, but a median error of 53%, where 50% was allowed. That covers only the hosts Al, Fe, Ni, Cu, Ag, Ta and W. In a test with embedded-atom potentials, this cell bound a vacancy 1% more strongly in W and 7% more strongly in Fe than a cell over twice as wide. In 5 DFT repeats, a line at least half as long again changed the binding by 0.015 eV (3%) on average. In 11 random cases, a search twice as wide and from another seed changed none by over 0.03 eV (3%). On nine bindings in Al, Cu, Mo and W, eight of them in smaller cells, r²SCAN in VASP differed by 0.012 eV (2%) on average, and by at most 0.035 eV (9%). On 27 in Al, Nb and Ta it differed by 0.029 eV (4%) on average, and most for Fe, whose moments differed too: by 0.12 eV (14%) in Ta, and by 0.23 eV in Nb, where our DFT code found no binding. In 58 tests of r²SCAN, PBEsol and RPBE on small cells, these settings gave forces within 0.5% of those at 600 eV with the default cores.", "binding_energy_eV": {"PBEsol": 0.28, "r²SCAN": 0.3, "RPBE": 0.28}, "agreement": "All find attraction. They span 0.02 eV, or 7% of their mean size.", "by_place": {"about": "PBEsol's binding at each unlike place that it relaxed, on the relaxations' mesh, plus the finer meshes' change of the best place's binding. So the other rows can be 0.1 eV off.", "columns": ["x from the core's middle (Å)", "y", "the clean site's volume (% over the crystal's)", "nearest atoms", "binding (eV)"], "rows": [[2.6, 1.5, 0.6, "12 Ta at 2.73–3.26 Å", 0.28], [-0.4, 1.5, 2.5, "12 Ta at 2.74–3.27 Å", 0.17], [-1.5, -5.7, -0.3, "13 Ta at 2.78–3.37 Å", -0.02], [-9.6, -10.2, 0.1, "14 Ta at 2.84–3.32 Å", -0.03, "between the dislocations"]]}, "structures_in_PBEsol": {"about": "Of the main states. Atoms are given in Å from the guest, with z along the line, and at the core y normal to {110}. The crystal's nearest neighbours are 2.84 Å apart. A Löwdin charge depends on its basis, and suits only a comparison of the two places.", "clean_core": {"atoms_unlike_the_crystal's_by_common_neighbour_analysis_in_2.84_ang_of_line": {"other": 3}}, "at_the_core": {"ang_from_the_core's_middle": 3.0, "clean_site's_Voronoi_volume_percent_over_the_crystal's": 0.6, "nearest_atoms": "12 Ta at 2.73–3.26 Å", "ang_off_its_site": 0.11, "host_atoms_that_moved_over_0.3_bonds": 0, "Lowdin_charge_e": 1.12, "moment_added_to_the_cell_muB": 0.0, "atoms": ["Zn 0.00 0.00 0.00", "Ta 2.60 -0.07 0.85", "Ta 1.25 2.28 -0.84", "Ta -0.15 -0.05 2.79", "Ta -0.13 -0.10 -2.79", "Ta -2.79 -0.06 -0.33", "Ta -1.45 -2.38 0.36", "Ta 1.14 -2.38 -1.32", "Ta -1.48 2.18 1.32", "Ta -1.46 2.20 -1.53", "Ta 1.17 -2.36 1.53", "Ta 2.55 -0.08 -2.00", "Ta 1.22 2.25 2.01", "Ta -1.55 -2.51 -2.51", "Ta -2.94 -0.08 2.54"]}, "in_the_perfect_crystal": {"nearest_atoms": "14 Ta at 2.84–3.29 Å", "ang_off_its_site": 0.0, "host_atoms_that_moved_over_0.3_bonds": 0, "Lowdin_charge_e": 1.11, "moment_added_to_the_cell_muB": 0.0, "atoms": ["Zn 0.00 0.00 0.00", "Ta 0.00 0.00 2.84", "Ta 0.00 0.00 -2.84", "Ta -1.34 2.32 0.95", "Ta 1.34 -2.32 -0.95", "Ta -2.69 0.00 -0.95", "Ta 2.69 0.00 0.95", "Ta -1.35 -2.32 0.96", "Ta 1.35 2.32 -0.96", "Ta -1.34 -2.32 -1.89", "Ta 1.34 2.32 1.89", "Ta 1.34 -2.32 1.90", "Ta -1.34 2.33 -1.90", "Ta -2.68 0.00 1.90", "Ta 2.68 0.00 -1.90"]}}, "run_times": ["PBEsol relaxation of the host alone in the dipole's cell, with a search for lower electronic states, in our DFT code (405 atoms): 93 s on one H100.", "a search of a defect's sites and shapes, with the learned potential PET-MAD, 2 runs (216 to 405 atoms): 55 to 131 s each on 16 vCPUs (AMD EPYC).", "PBEsol relaxation of the defect in the dipole's cell, with a search for lower electronic states, in our DFT code, 4 runs (405 atoms): 81 to 98 s each on one H100.", "PBEsol single point of the host alone in the dipole's cell, on a finer mesh, in our DFT code (405 atoms): 29 s on one H200.", "PBEsol single point of the defect in the dipole's cell, on a finer mesh, in our DFT code (405 atoms): 29 s on one H100.", "r²SCAN single point of the defect in the dipole's cell, with a search for lower electronic states, in our DFT code (405 atoms): 126 s on one H100.", "r²SCAN single point of the host alone in the dipole's cell, with a search for lower electronic states, in our DFT code (405 atoms): 117 s on one H200.", "RPBE single point of the defect in the dipole's cell, with a search for lower electronic states, in our DFT code (405 atoms): 67 s on one H100.", "RPBE single point of the host alone in the dipole's cell, with a search for lower electronic states, in our DFT code (405 atoms): 63 s on one H200.", "PBEsol relaxation of the host alone in the perfect supercell, with a search for lower electronic states, in our DFT code (216 atoms): 680 s on 16 vCPUs (AMD EPYC).", "PBEsol relaxation of the defect in the perfect supercell, with a search for lower electronic states, in our DFT code (216 atoms): 28 s on one H100.", "PBEsol single point of the host alone in the perfect supercell, on a finer mesh, in our DFT code (216 atoms): 20 s on one H200.", "PBEsol single point of the defect in the perfect supercell, on a finer mesh, in our DFT code (216 atoms): 20 s on one H100.", "r²SCAN single point of the defect in the perfect supercell, with a search for lower electronic states, in our DFT code (216 atoms): 41 s on one H100.", "r²SCAN single point of the host alone in the perfect supercell, with a search for lower electronic states, in our DFT code (216 atoms): 1,587 s on 16 vCPUs (AMD EPYC).", "RPBE single point of the defect in the perfect supercell, with a search for lower electronic states, in our DFT code (216 atoms): 25 s on one H100.", "RPBE single point of the host alone in the perfect supercell, with a search for lower electronic states, in our DFT code (216 atoms): 688 s on 16 vCPUs (AMD EPYC)."]}